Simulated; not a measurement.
{"property": "how strain changes a point defect's energies", "host": "diamond", "formula": "C", "defect": "Al on a site of C paired with a vacancy of C", "symbol": "Al_C–v_C", "method": "Plane-wave PAW DFT, in a supercell of 256 sites with one k-point away from Γ, Gaussian smearing of 0.01 eV and no symmetry, at 0 K and without vibrations, dispersion or spin–orbit coupling. Each charge starts from its own lowest site, structure and spin, which a search of many sites, rebonded shapes and random moves had found in r²SCAN and HSE06, without strain and with an older build. HSE06 relaxed the atoms to 0.005 eV/Å without strain, and to 0.01 at each strain of the series. DD-r²SCAN and r²SCAN each moved the atoms again, without strain. Each method has its own lattice and elastic constants, and its cutoff's middle is 390 eV in HSE06, 450 eV in DD-r²SCAN and 450 eV in r²SCAN. DD-r²SCAN is a dielectric-dependent global hybrid on r²SCAN, whose 17.3% of exact exchange is the inverse of r²SCAN's optical permittivity. G₀W₀ gives only the slope of the host's gap, on r²SCAN's orbitals and lattice and among 6×6×6 k-points. Each relaxed cell was searched for lower electronic states, with an open shell's net spin held. A strained one starts from the unstrained structure and magnetic order, so another form may come lower under strain. Dipoles come from the stress less the perfect supercell's, averaged over the defect's own symmetry. Charged formation energies have Kumagai and Oba's correction, with r²SCAN's static permittivity and its slope in the strain. Their dipoles take the band edge's own slope, in place of the program's estimated offset.", "known_error": "Against measurements, and as a share of their mean size, HSE06 missed the volumes of 12 dopants in Si, Ge, GaAs and diamond by 20% on average, the pressure shifts of 16 levels in Si, Ge, GaAs and InP by 19%, and the traceless dipoles of 6 defects in Si and diamond by 26%, with every clear sign right. Most of those levels' shifts are largely the band's own. No other host was checked, and so no oxide or nitride.", "definitions": "Strain and stress are positive in tension. The conventional cell's a lies along x and its b in the plane of x and y, and tensors are listed as xx, yy, zz, yz, xz and xy. The elastic dipole is minus the formation energy's slope in the strain, with the atoms' chemical potentials fixed. The relaxation volume is that energy's slope in the pressure, where 1 Å³ is 6.24 meV/GPa. It's the crystal's change of volume at a fixed number of sites. An atom's listed neighbours are only its nearest, and may leave out bonds that are over about a tenth longer. So these volumes and the series leave out the new site that a vacancy's atom may take elsewhere, which its formation volume and enthalpy would include. A charged defect's values depend on where its electrons go, and have the Fermi level tied to the valence band's top unless they name the conduction band. Where a strain splits either edge, dipoles and slopes take its mean, while the series takes the highest valence state and the lowest conduction one. Under biaxial strain the crystal is a film on the named plane with a free face, and under uniaxial stress a bar along the named direction with free sides, both by linear elasticity. Slopes are for the printed orientation under each equivalent plane or direction. The series takes at each sign the one that lowers the energy most, as if the defect could turn. Each charge is oriented and turned by itself, so the difference of two charges' printed slopes needn't be a level's.", "notes": ["By the search it can also take the charge -3 and +1, at which it wasn't strained."], "host_crystal": {"space_group": "Fd-3m", "a_b_c_Å": {"HSE06": [3.545, 3.545, 3.545], "DD-r²SCAN": [3.546, 3.546, 3.546], "r²SCAN": [3.56, 3.56, 3.56]}, "volume_per_atom_Å3": {"HSE06": 5.57, "DD-r²SCAN": 5.57, "r²SCAN": 5.64}, "bulk_modulus_GPa": {"HSE06": 471, "DD-r²SCAN": 471, "r²SCAN": 451}, "elastic_constants_in_HSE06_GPa": {"C11": 1138, "C12": 137, "C44": 609}, "band_gap_eV": {"HSE06": 5.33, "DD-r²SCAN": 5.62, "r²SCAN": 4.36}, "gap_under_pressure_meV_per_GPa": {"HSE06": 5.3, "DD-r²SCAN": 5.4, "r²SCAN": 5.1, "G₀W₀": 6.2}, "dipole_to_add_per_unit_charge_for_the_conduction_band_in_HSE06_eV": [2.5, 2.5, 2.5, 0.0, 0.0, 0.0]}, "states": [{"charge": 0, "net_spin_μB": 1, "structure_in_HSE06": {"point_group_within_0.04_Å": "m", "in_words": "One Al lies between the sites, with 6 C at 1.97 to 2.06 Å. A site of C, which in the perfect crystal has 4 neighbours at a mean 1.53 Å, is empty, with 3 C at 1.64 to 1.68 Å from its middle. A site of C, which in the perfect crystal has 4 neighbours at a mean 1.53 Å, is empty, with 3 C at 1.64 to 1.66 Å from its middle. The largest moments, in μB, are 0.28 on C, -0.28 on C, 0.27 on C and 0.27 on C.", "nearest_atoms_Å": ["Al -0.03 0.01 -0.01", "C -1.33 -0.55 -1.38", "C -1.33 1.38 0.55", "C 1.39 0.53 1.39", "C 1.39 -1.39 -0.53", "C -0.52 -1.40 1.40", "C 0.56 1.40 -1.40"]}, "Bader_charges_and_volumes_in_HSE06": "Al +2.36 e and 3.5 Å³", "elastic_dipole_eV": {"HSE06": [9.6, 16.5, 16.5, 11.5, -9.0, 9.0], "DD-r²SCAN": [9.5, 16.9, 16.9, 11.4, -8.9, 8.9], "r²SCAN": [9.7, 15.2, 15.2, 12.1, -9.8, 9.8]}, "relaxation_volume_Å3": {"HSE06": 4.8, "DD-r²SCAN": 4.9, "r²SCAN": 4.7}, "slopes_of_the_formation_energy": {"meV_per_%_of_biaxial_strain": {"(0 0 1), (0 1 0)": {"HSE06": -222, "DD-r²SCAN": -226, "r²SCAN": -216}, "(1 0 0)": {"HSE06": -307, "DD-r²SCAN": -316, "r²SCAN": -283}}, "meV_per_%_of_strain_under_uniaxial_stress": {"[1 1 0], [1 0 -1]": {"HSE06": -200, "DD-r²SCAN": -201, "r²SCAN": -206}, "[1 -1 0], [1 0 1]": {"HSE06": -19, "DD-r²SCAN": -22, "r²SCAN": -7}, "[0 1 1]": {"HSE06": -268, "DD-r²SCAN": -272, "r²SCAN": -262}, "[0 1 -1]": {"HSE06": -36, "DD-r²SCAN": -42, "r²SCAN": -17}}}}, {"charge": -1, "net_spin_μB": 2, "structure_in_HSE06": {"point_group_within_0.04_Å": "-3m", "in_words": "One Al lies between the sites, with 6 C at 2.01 Å. A site of C, which in the perfect crystal has 4 neighbours at a mean 1.53 Å, is empty, with 3 C at 1.64 Å from its middle. A second has the same distances. The largest moments, in μB, are 0.19 on C, 0.19 on C, 0.19 on C and 0.19 on C.", "nearest_atoms_Å": ["Al 0.00 0.00 0.00", "C 1.37 -1.37 -0.55", "C 1.37 0.55 1.37", "C -1.37 -0.55 -1.37", "C -0.55 -1.37 1.37", "C 0.55 1.37 -1.37", "C -1.37 1.37 0.55"]}, "Bader_charges_and_volumes_in_HSE06": "Al +2.37 e and 3.4 Å³", "elastic_dipole_eV": {"HSE06": [14.0, 14.0, 14.0, 12.1, -12.1, 12.1], "DD-r²SCAN": [14.3, 14.3, 14.3, 12.1, -12.1, 12.1], "r²SCAN": [13.4, 13.4, 13.4, 12.1, -12.1, 12.1]}, "relaxation_volume_Å3": {"HSE06": 4.8, "DD-r²SCAN": 4.9, "r²SCAN": 4.8}, "relaxation_volume_with_the_Fermi_level_at_the_conduction_band_Å3": {"HSE06": 3.9, "DD-r²SCAN": 4.0, "r²SCAN": 3.9}, "slopes_of_the_formation_energy": {"meV_per_%_of_biaxial_strain": {"(0 0 1), (0 1 0), (1 0 0)": {"HSE06": -246, "DD-r²SCAN": -254, "r²SCAN": -239}}, "meV_per_%_of_strain_under_uniaxial_stress": {"[1 1 0], [1 0 -1], [0 1 1]": {"HSE06": -245, "DD-r²SCAN": -248, "r²SCAN": -241}, "[1 -1 0], [1 0 1], [0 1 -1]": {"HSE06": 1, "DD-r²SCAN": -3, "r²SCAN": 4}}}}, {"charge": -2, "net_spin_μB": 1, "structure_in_HSE06": {"point_group_within_0.04_Å": "2/m", "in_words": "One Al lies between the sites, with 6 C at 1.99 to 2.02 Å. A site of C, which in the perfect crystal has 4 neighbours at a mean 1.53 Å, is empty, with 3 C at 1.63 to 1.65 Å from its middle. A second has the same distances. The largest moments, in μB, are 0.20 on C and 0.20 on C.", "nearest_atoms_Å": ["Al 0.00 0.00 0.00", "C 1.37 -1.35 -0.55", "C -0.55 -1.35 1.37", "C 0.55 1.35 -1.37", "C -1.37 1.35 0.55", "C 1.37 0.55 1.37", "C -1.37 -0.55 -1.37"]}, "Bader_charges_and_volumes_in_HSE06": "Al +2.41 e and 3.3 Å³", "elastic_dipole_eV": {"HSE06": [16.2, 11.3, 16.2, 12.4, -15.3, 12.4], "DD-r²SCAN": [16.3, 11.2, 16.3, 12.7, -15.6, 12.7], "r²SCAN": [15.6, 10.7, 15.6, 12.4, -15.3, 12.4]}, "relaxation_volume_Å3": {"HSE06": 5.0, "DD-r²SCAN": 5.0, "r²SCAN": 5.0}, "relaxation_volume_with_the_Fermi_level_at_the_conduction_band_Å3": {"HSE06": 3.3, "DD-r²SCAN": 3.2, "r²SCAN": 3.3}, "slopes_of_the_formation_energy": {"meV_per_%_of_biaxial_strain": {"(0 0 1), (1 0 0)": {"HSE06": -237, "DD-r²SCAN": -238, "r²SCAN": -229}, "(0 1 0)": {"HSE06": -297, "DD-r²SCAN": -300, "r²SCAN": -289}}, "meV_per_%_of_strain_under_uniaxial_stress": {"[1 1 0], [0 1 1]": {"HSE06": -243, "DD-r²SCAN": -246, "r²SCAN": -239}, "[1 -1 0], [1 0 1], [0 1 -1]": {"HSE06": 8, "DD-r²SCAN": 10, "r²SCAN": 13}, "[1 0 -1]": {"HSE06": -302, "DD-r²SCAN": -306, "r²SCAN": -297}}}}], "levels": [{"transition": "(0/-1)", "above_the_valence_band_eV": {"HSE06": 1.35, "DD-r²SCAN": 1.48, "r²SCAN": 0.97}, "growth_of_its_distance_from_the_valence_band_meV_per_GPa": {"HSE06": 0, "DD-r²SCAN": 0, "r²SCAN": 0}, "growth_of_its_distance_from_the_conduction_band_meV_per_GPa": {"HSE06": 6, "DD-r²SCAN": 6, "r²SCAN": 5}}, {"transition": "(-1/-2)", "above_the_valence_band_eV": {"HSE06": 2.87, "DD-r²SCAN": 2.97, "r²SCAN": 2.44}, "growth_of_its_distance_from_the_valence_band_meV_per_GPa": {"HSE06": 1, "DD-r²SCAN": 1, "r²SCAN": 1}, "growth_of_its_distance_from_the_conduction_band_meV_per_GPa": {"HSE06": 4, "DD-r²SCAN": 5, "r²SCAN": 4}}], "agreement_of_the_methods": "Each of the defect's volumes and slopes has 3 methods. Of the 20 that aren't close to zero, they agree on every sign, and their range is a median 4% of the largest size.", "series_in_HSE06": {"hydrostatic_pressure": {"volume_change_%": [-1.5, 0.0, 1.5], "pressure_GPa": [7.27, 0.0, -6.85], "band_gap_eV": [5.365, 5.327, 5.29], "charge_0": {"change_in_formation_energy_meV": [212, 0, -215], "mean_distance_from_Al_to_its_6_nearest_C_Å": [2.014, 2.026, 2.039], "mean_distance_from_an_empty_site_of_C_to_its_neighbours_less_any_that_has_left_its_site_Å": [1.639, 1.651, 1.662]}, "charge_-1": {"change_in_formation_energy_meV": [209, 0, -212], "mean_distance_from_Al_to_its_6_nearest_C_Å": [1.999, 2.011, 2.023], "mean_distance_from_an_empty_site_of_C_to_its_neighbours_less_any_that_has_left_its_site_Å": [1.629, 1.64, 1.651]}, "charge_-2": {"change_in_formation_energy_meV": [218, 0, -222], "mean_distance_from_Al_to_its_6_nearest_C_Å": [1.99, 2.002, 2.014], "mean_distance_from_an_empty_site_of_C_to_its_neighbours_less_any_that_has_left_its_site_Å": [1.623, 1.633, 1.644]}, "(0/-1)_above_the_valence_band_eV": [1.346, 1.349, 1.352], "(-1/-2)_above_the_valence_band_eV": [2.879, 2.87, 2.86]}, "biaxial_strain_on_(0 0 1)_unless_another_is_named": {"strain_%": [-2.0, -1.0, 0.0, 1.0, 2.0], "stress_GPa": [-26.75, -12.89, 0.0, 11.97, 23.08], "volume_change_per_unit_strain": 1.76, "band_gap_eV": [5.068, 5.2, 5.327, 4.951, 4.59], "rise_of_the_valence_top_beyond_its_mean_slope_meV": [146, 69, 0, 130, 254], "what_spin–orbit_coupling_would_add_to_that_rise_meV": [0, 0, 0, -5, -5], "charge_0": {"plane": ["(0 0 1)", "(0 0 1)", null, "(1 0 0)", "(1 0 0)"], "change_in_formation_energy_meV": [319, 187, 0, -319, -660], "mean_distance_from_Al_to_its_6_nearest_C_Å": [1.996, 2.011, 2.026, 2.041, 2.057], "mean_distance_from_an_empty_site_of_C_to_its_neighbours_less_any_that_has_left_its_site_Å": [1.623, 1.636, 1.651, 1.663, 1.677]}, "charge_-1": {"change_in_formation_energy_meV": [303, 166, 0, -387, -788], "mean_distance_from_Al_to_its_6_nearest_C_Å": [1.983, 1.997, 2.011, 2.025, 2.04], "mean_distance_from_an_empty_site_of_C_to_its_neighbours_less_any_that_has_left_its_site_Å": [1.615, 1.628, 1.64, 1.653, 1.666]}, "charge_-2": {"plane": ["(0 0 1)", "(0 0 1)", null, "(0 1 0)", "(0 1 0)"], "change_in_formation_energy_meV": [87, 64, 0, -564, -1130], "mean_distance_from_Al_to_its_6_nearest_C_Å": [1.975, 1.988, 2.002, 2.016, 2.03], "mean_distance_from_an_empty_site_of_C_to_its_neighbours_less_any_that_has_left_its_site_Å": [1.608, 1.621, 1.633, 1.645, 1.658]}, "(0/-1)_above_the_valence_band_eV": [1.333, 1.328, 1.349, 1.281, 1.221], "(-1/-2)_above_the_valence_band_eV": [2.653, 2.767, 2.87, 2.692, 2.528]}, "uniaxial_stress_along_[1 1 0]_unless_another_is_named": {"strain_%": [-1.0, 0.0, 1.0], "stress_GPa": [-12.67, 0.0, 11.93], "volume_change_per_unit_strain": 0.87, "band_gap_eV": [5.246, 5.327, 5.129], "rise_of_the_valence_top_beyond_its_mean_slope_meV": [52, 0, 63], "what_spin–orbit_coupling_would_add_to_that_rise_meV": [-4, 0, -4], "charge_0": {"direction": ["[1 -1 0]", null, "[0 1 1]"], "change_in_formation_energy_meV": [15, 0, -273], "mean_distance_from_Al_to_its_6_nearest_C_Å": [2.019, 2.026, 2.033], "mean_distance_from_an_empty_site_of_C_to_its_neighbours_less_any_that_has_left_its_site_Å": [1.647, 1.651, 1.659]}, "charge_-1": {"direction": ["[1 -1 0]", null, "[1 1 0]"], "change_in_formation_energy_meV": [-57, 0, -313], "mean_distance_from_Al_to_its_6_nearest_C_Å": [2.004, 2.011, 2.018], "mean_distance_from_an_empty_site_of_C_to_its_neighbours_less_any_that_has_left_its_site_Å": [1.637, 1.64, 1.649]}, "charge_-2": {"direction": ["[1 -1 0]", null, "[1 0 -1]"], "change_in_formation_energy_meV": [-117, 0, -429], "mean_distance_from_Al_to_its_6_nearest_C_Å": [1.995, 2.002, 2.008], "mean_distance_from_an_empty_site_of_C_to_its_neighbours_less_any_that_has_left_its_site_Å": [1.63, 1.633, 1.642]}, "(0/-1)_above_the_valence_band_eV": [1.277, 1.349, 1.308], "(-1/-2)_above_the_valence_band_eV": [2.809, 2.87, 2.754]}}, "run_times": ["HSE06 relaxation and search for lower states of the perfect supercell, in the DFT code (256 atoms): 571 s on 8 vCPUs (AMD EPYC).", "HSE06 relaxation and search for lower states, in the DFT code, 3 runs (255 atoms): 1,917 to 5,007 s each on 8 vCPUs (Intel Xeon).", "HSE06 relaxations and searches for lower states under strain of the perfect supercell, in the DFT code, 5 runs (256 atoms): 35 to 60 s each on one H200.", "HSE06 relaxations and searches for lower states under strain of the perfect supercell, in the DFT code, 3 runs (256 atoms): 32 to 60 s each on one H100.", "HSE06 relaxations and searches for lower states under strain, in the DFT code, 3 runs (255 atoms): 118 to 274 s each on one H100.", "HSE06 relaxation and search for lower states, in the DFT code (255 atoms): 53 s on one H100.", "DD-r²SCAN relaxation and search for lower states of the perfect supercell, in the DFT code (256 atoms): 37 s on one H200.", "DD-r²SCAN relaxation and search for lower states, in the DFT code, 3 runs (255 atoms): 51 to 60 s each on one H100.", "r²SCAN relaxation and search for lower states of the perfect supercell, in the DFT code (256 atoms): 114 s on 8 vCPUs (AMD EPYC).", "r²SCAN relaxation and search for lower states, in the DFT code, 3 runs (255 atoms): 289 to 729 s each on 8 vCPUs (AMD EPYC)."]}